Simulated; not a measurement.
{"formula": "Fr2Zn2Se3", "space_group": "C2/m", "property": "effective masses", "method": {"name": "r²SCAN+rVV10 without spin–orbit coupling or phonons, as the bare bands' conductivity masses, averaged over each edge's carriers at 300 K", "program": "The DFT code and BoltzTraP2 26.3.1", "known_error": "In our tests against HSE06 with spin–orbit coupling, r²SCAN's mean masses were 8% off for the electrons of 12 semiconductors and 13% off for the holes of nine, which were mostly too light."}, "notes": ["A carrier's mass is the harmonic mean over directions.", "The distance to the next band is the least at one k-point, among the states within 0.1 eV of the edge.", "Spin–orbit coupling on its heavy atoms can change the masses markedly.", "Coordinates of k are in the reciprocal axes of the conventional cell.", "The remaining notes are on the crystal's structure and ground state.", "Nearly all the compounds of Fr from which the hull is built are copies of like elements' compounds, so a missing competing phase is likelier than usual.", "The gap in r²SCAN+rVV10 is typically 20 to 30% too narrow, by our tests."], "caution": "Some of these results are doubtful; see the notes after them.", "structure": {"cell": {"a": 13.786, "b": 4.193, "c": 9.048, "beta": 123.82}, "sites": [["Fr", "4i", 0.4242, 0, 0.6435], ["Zn", "4i", 0.1929, 0, 0.0619], ["Se", "2a", 0, 0, 0], ["Se", "4i", 0.1936, 0, 0.7816]], "relaxed_in": "r²SCAN+rVV10", "starting_structure": "a guess, made by putting other elements into a known structure and scaling its cell"}, "values": {"electron_mass_mₑ": 0.2, "electron_masses_by_direction_mₑ": {"at 10° from the normal to the ab plane": 0.27, "across that direction": 0.18}, "electron_density_of_states_mass_mₑ": 0.2, "effective_density_of_conduction_states_at_300_K_per_cm3": 2.2e+18, "conduction_bottom_at": "Γ", "distance_to_the_next_conduction_band_eV": 0.97, "hole_mass_mₑ": 1.3, "hole_masses_by_direction_mₑ": {"along b": 0.5, "at 15° from the normal to the ab plane": 5.1, "at 15° from a": 36}, "hole_density_of_states_mass_mₑ": 3.1, "effective_density_of_valence_states_at_300_K_per_cm3": 1.4e+20, "valence_top_at": "zone-boundary point k = (1, 0, −0.5)", "distance_to_the_next_valence_band_eV": 0.47}, "ground_state": {"method": "r²SCAN+rVV10", "program": "dft", "energy_above_hull_meV_per_atom": 64, "magnetic_order": "none"}, "notes_on_the_results": {"notes": ["With spin–orbit coupling the valence top is at Γ, so the holes' masses may differ from these."]}, "run_times": {"this_property": ["r²SCAN+rVV10 single point with band energies (7 atoms, 48 k-points, bands at 72 k-points): 30 s on 4 vCPUs (Intel Xeon).", "r²SCAN+rVV10 single point with band energies, 5 runs (7 atoms, 48 k-points): from 10 s (bands at 198 k-points) to 28 s (bands at 320 k-points) on 16 vCPUs, summing to 1.7 min.", "BoltzTraP2, band interpolation and Boltzmann transport (7 atoms, 2 bands, 609 irreducible k-points): 26 s on 4 vCPUs (AMD EPYC).", "Together these used 31 vCPU-minutes."]}}